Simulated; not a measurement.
{"material": "F-43m GaAs(111)B on P6₃mc ZnS(0001)A [4H polytype]", "family": "junctions of semiconductors and insulators", "design": {"substrate": "ZnS P6_3mc", "film": "GaAs", "fit": 1}, "method": "One abrupt interface between two stoichiometric slabs in vacuum, at 0 K, with the film strained to the substrate. Indices are on the axes of each space group's standard setting. Each crystal was relaxed beforehand in r²SCAN+rVV10 in VASP. The learned potential PET-MAD ranked its faces and endings, and with D3 chose the arrangement, and but for magnetic metals and some other magnets set the film's thinning and inner displacements and each slab's far face, which DFT holds as they are. r²SCAN+rVV10 in our DFT code (PAW, 480 eV, dipole correction) relaxed up to 6 Å on each side of the interface, and the same atoms of each slab alone, for up to three pairs of endings. The values are those of the pair with the highest work of separation less the cost of its two cuts, which is the potential's less what the bare slabs gain in DFT. Band edges are those of the unstrained bulk crystals in HSE06, plus any spin–orbit shift from r²SCAN in VASP, lined up by the atoms' potentials in each slab's middle, and followed to the interface along any field there.", "check_against_measurements": {"summary": "The valence offsets were compared with published measurements on 103 pairs, whatever face was measured, and the conduction offsets on 40, many of them derived from measured gaps. They were 0.91 and 0.93 eV off (root mean square). Half of the valence offsets were within 0.38 eV, but 19 missed by over 1 eV, and the worst by 3.9 eV. Sorted afterwards, those with a face that is said to be made neutral by a partly filled plane, or with a warning of a field, did no better than predicting no change, and those with a gap of over 6 eV were about 1.2 eV off. The work and the dipole are unchecked. About a fifth of the library was added after this comparison: most of its magnets, ordered alloys and semimetals, every crystal of over 24 atoms, and those with Pr, Nd or a noble gas.", "properties": {"valence offset": {"bar": "missed, with a mean error in a change of 0.92 eV, against a bar of 0.35 and 1.76 for predicting no change", "least_change_taken_as_resolved": "0.95 eV"}, "conduction offset": {"bar": "missed, with a mean error in a change of 0.70 eV, against a bar of 0.35 and 1.42 for predicting no change", "least_change_taken_as_resolved": "0.95 eV"}}}, "warnings": ["Nothing tests how far the two crystals would react in time, or whether this interface could be grown. Other faces, endings or oxygen contents can give very different values."], "caution": "Some of these results are doubtful; see the notes after them.", "substrate": {"formula": "ZnS", "space_group": "P6_3mc", "lattice_lengths_A": [3.796, 3.796, 12.425], "face": "(0001)A", "cells_in_the_ending": 4, "outer_planes_before_relaxing": "S, Zn₄ at 2.3 Å", "on_the_relaxed_bare_face": "each element's outermost atom lies at a depth of 0.0 Å for S and 1.4 Å for Zn", "hse06_gap_eV": 3.44, "r2scan_rvv10_gap_without_spin_orbit_coupling_eV": 2.73, "spin_orbit_coupling_included": true, "bare_ionisation_energy_eV": 6.93, "bare_electron_affinity_eV": 3.49}, "film": {"formula": "GaAs", "space_group": "F-43m", "lattice_lengths_A": [5.65, 5.65, 5.65], "face": "(111)B", "cells_in_the_ending": 4, "outer_planes_before_relaxing": "As₃, Ga₄ at 0.8 Å", "on_the_relaxed_bare_face": "each element's outermost atom lies at a depth of 0.0 Å for As and 1.2 Å for Ga", "note": "The lattice lengths are the unstrained crystal's, and the bare levels the strained film's.", "hse06_gap_eV": 1.31, "r2scan_rvv10_gap_without_spin_orbit_coupling_eV": 1.02, "spin_orbit_coupling_included": true, "bare_ionisation_energy_eV": 5.93, "bare_electron_affinity_eV": 4.63}, "fit": "4 cells of GaAs(111)B on 4 of ZnS(0001)A, with [1-10] along [11-20], in 49.9 Å² and 120 atoms; the film is strained by −5.0% and −5.0% in the plane and +2.5% along its normal", "values": {"valence_offset_eV": 1.45, "conduction_offset_eV": -0.68, "work_of_separation_J_per_m2": 2.29, "shortest_distance_across_A": 2.39, "interface_dipole_eV": 0.45, "alignment": "straddling (type I), with the lower conduction edge in GaAs and the higher valence edge in GaAs"}, "standard_errors": {"interface_dipole_eV": 0.01}, "definitions": {"valence_offset_eV": "The film's valence edge less the substrate's.", "conduction_offset_eV": "The film's conduction edge less the substrate's.", "work_of_separation_J_per_m2": "The energy to part the interface into two relaxed slabs, with the film still strained.", "shortest_distance_across_A": "The shortest distance between an atom of the substrate and one of the film.", "interface_dipole_eV": "How far joining raises the film's levels against the substrate's, from where a common vacuum level puts them.", "standard_errors": "Rough allowances for tied endings, a field in a slab, charge in r²SCAN's bands or a semimetal's gap on the k-mesh. They aren't statistical, and leave out the method's own error."}, "search": ["the learned potential PET-MAD, with D3's dispersion, relaxed 64 placings of 4 pairs of endings, and has a work of separation of 2.10 J/m² for this one", "ZnS(0001)A is made neutral by a partly filled outer plane, and ends, before relaxing and in 4 cells of its face, in S, Zn₄ at 2.3 Å", "GaAs(111)B is made neutral by a partly filled outer plane, and ends, before relaxing and in 4 cells of its face, in As₃, Ga₄ at 0.8 Å", "this ZnS is the 4H polytype, with four planes of anions to a repeat"], "other_endings": ["in the same DFT with ZnS ending in another arrangement of the same planes, which ranks 0.05 J/m² behind: valence offset +1.45 eV, conduction offset −0.68 eV, dipole +0.43 eV and work of separation 2.29 J/m², with a bare ionisation energy of 6.96 eV for ZnS and Ga–S nearest across (its joined cell's furthest atom, of S, moved 0.17 Å; less sure, for states deep in a bare slab's gap and a rearranged bare slab)", "in the same DFT with ZnS ending in another arrangement of the same planes and GaAs ending in Ga, As₄ at 2.4 Å, which ranks 1.37 J/m² behind: valence offset +2.64 eV, conduction offset +0.51 eV, dipole +0.43 eV and work of separation 0.89 J/m², with a bare ionisation energy of 6.96 eV for ZnS, a bare ionisation energy of 4.75 eV for GaAs and As–S nearest across (its joined cell's furthest atom, of Ga, moved 2.06 Å; less sure, for a field in a slab, states deep in a bare slab's gap, a rearranged joined cell and a rearranged bare slab)", "another pair of endings ties with the first, in this ranking or in the potential's alone, so its values could have come first"], "bonding": "shortest distance across 2.39 Å (Ga–S, the film's atom first); contacts within 1.17 times their covalent radii and 0.7 Å of both atoms' shortest: Ga–S 6.0 per nm² at 2.39 Å, As–Zn 6.0 per nm² at 2.42 Å", "structure": {"cell_A": [[7.592, 0.0, 0.0], [-3.796, 6.575, 0.0], [0.0, 0.0, 61.44]], "symbols": "S S S Zn Zn Zn Zn S S S S Zn Zn Zn Zn S S S S Zn Zn Zn Zn S S S S Zn Zn Zn Zn S S S S Zn Zn Zn Zn S S S S Zn Zn Zn Zn S S S S Zn Zn Zn Zn S S S S Zn Zn Zn Zn S As Ga Ga Ga Ga As As As As Ga Ga Ga Ga As As As As Ga Ga Ga Ga As As As As Ga Ga Ga Ga As As As As Ga Ga Ga Ga As As As As Ga Ga Ga Ga As As As As Ga Ga Ga Ga As As As", "substrate_atoms": 64, "positions_from_the_learned_potential_A": [[1.86, 5.5, 6.75], [3.79, 2.16, 6.75], [-1.86, 5.51, 6.75], [3.79, 6.14, 7.68], [5.31, 3.52, 7.68], [3.8, 0.01, 7.63], [2.28, 3.52, 7.68], [-0.0, 0.02, 9.95], [-1.89, 3.28, 9.95], [3.8, 0.0, 9.97], [1.88, 3.28, 9.95], [5.68, 1.09, 10.73], [3.79, 4.39, 10.74], [1.91, 1.09, 10.73], [-0.0, 4.41, 10.73], [5.69, 1.1, 13.06], [3.8, 4.38, 13.06], [1.9, 1.1, 13.06], [0.0, 4.38, 13.06], [0.0, 0.0, 13.84], [-1.9, 3.29, 13.84], [0.0, 6.57, 13.84], [1.9, 3.29, 13.84], [0.0, 0.0, 16.17], [-1.9, 3.29, 16.17], [0.0, 6.57, 16.17], [1.9, 3.29, 16.17], [1.9, 5.48, 16.94], [3.8, 2.19, 16.94], [-1.9, 5.48, 16.94], [0.0, 2.19, 16.94], [1.9, 5.48, 19.28], [3.8, 2.19, 19.28], [-1.9, 5.48, 19.28], [0.0, 2.19, 19.28], [0.0, 0.0, 20.05], [-1.9, 3.29, 20.05], [0.0, 6.57, 20.05], [1.9, 3.29, 20.05], [0.0, 0.0, 22.38], [-1.9, 3.29, 22.38], [0.0, 6.57, 22.38], [1.9, 3.29, 22.38], [5.69, 1.1, 23.16], [3.8, 4.38, 23.16], [1.9, 1.1, 23.16], [0.0, 4.38, 23.16], [5.69, 1.09, 25.48], [3.79, 4.38, 25.5], [1.9, 1.09, 25.48], [-0.0, 4.38, 25.48], [-0.0, 0.0, 26.26], [-1.89, 3.28, 26.26], [-0.0, 6.57, 26.24], [1.89, 3.28, 26.26], [3.8, 6.57, 28.59], [5.7, 3.27, 28.6], [-0.0, 6.56, 28.56], [1.89, 3.27, 28.6], [1.89, 5.47, 29.37], [3.79, 2.17, 29.37], [-1.89, 5.47, 29.37], [-0.0, 2.18, 29.38], [0.0, 2.17, 31.85], [1.9, 5.46, 54.69], [3.49, 4.54, 52.92], [0.31, 4.54, 52.93], [1.9, 1.08, 52.32], [5.7, 0.72, 52.93], [-0.11, 2.24, 52.1], [3.91, 2.24, 52.1], [1.89, 5.46, 51.4], [-1.9, 5.34, 52.1], [3.82, 2.19, 49.54], [-0.02, 2.19, 49.54], [-1.89, 5.44, 49.54], [1.9, 5.46, 49.14], [3.8, 6.56, 48.53], [0.01, 6.56, 48.53], [1.9, 3.27, 48.53], [5.7, 3.27, 48.53], [0.01, 6.56, 46.09], [3.8, 6.56, 46.09], [5.7, 3.27, 46.09], [1.9, 3.27, 46.09], [3.8, 4.37, 45.19], [0.01, 4.37, 45.19], [1.9, 1.08, 45.19], [5.7, 1.08, 45.19], [0.01, 4.37, 42.75], [3.8, 4.37, 42.75], [5.7, 1.08, 42.75], [1.9, 1.08, 42.75], [3.8, 2.17, 41.84], [0.01, 2.17, 41.84], [-1.89, 5.46, 41.84], [1.9, 5.46, 41.84], [0.01, 2.17, 39.41], [3.8, 2.17, 39.41], [1.9, 5.46, 39.41], [-1.89, 5.46, 39.41], [0.01, 6.56, 38.5], [3.8, 6.56, 38.5], [5.7, 3.27, 38.5], [1.9, 3.27, 38.5], [3.8, 6.56, 36.07], [0.01, 6.56, 36.05], [1.91, 3.27, 36.08], [5.7, 3.27, 36.08], [0.01, 4.35, 35.16], [3.8, 4.37, 35.18], [5.71, 1.09, 35.16], [1.89, 1.09, 35.16], [3.8, 4.37, 32.76], [0.0, 4.41, 32.72], [1.94, 1.06, 32.72], [5.66, 1.06, 32.72], [3.8, 2.21, 31.79], [1.93, 5.45, 31.79], [-1.92, 5.45, 31.79]], "relaxed_positions_A": [[1.86, 5.5, 6.75], [3.79, 2.16, 6.75], [-1.86, 5.51, 6.75], [3.79, 6.14, 7.68], [5.31, 3.52, 7.68], [3.8, 0.01, 7.63], [2.28, 3.52, 7.68], [-0.0, 0.02, 9.95], [-1.89, 3.28, 9.95], [3.8, 0.0, 9.97], [1.88, 3.28, 9.95], [5.68, 1.09, 10.73], [3.79, 4.39, 10.74], [1.91, 1.09, 10.73], [-0.0, 4.41, 10.73], [5.69, 1.1, 13.06], [3.8, 4.38, 13.06], [1.9, 1.1, 13.06], [0.0, 4.38, 13.06], [0.0, 0.0, 13.84], [-1.9, 3.29, 13.84], [0.0, 6.57, 13.84], [1.9, 3.29, 13.84], [0.0, 0.0, 16.17], [-1.9, 3.29, 16.17], [0.0, 6.57, 16.17], [1.9, 3.29, 16.17], [1.9, 5.48, 16.94], [3.8, 2.19, 16.94], [-1.9, 5.48, 16.94], [0.0, 2.19, 16.94], [1.9, 5.48, 19.28], [3.8, 2.19, 19.28], [-1.9, 5.48, 19.28], [0.0, 2.19, 19.28], [0.0, 0.0, 20.05], [-1.9, 3.29, 20.05], [0.0, 6.57, 20.05], [1.9, 3.29, 20.05], [0.0, 0.0, 22.38], [-1.9, 3.29, 22.38], [0.0, 6.57, 22.38], [1.9, 3.29, 22.38], [5.69, 1.1, 23.16], [3.8, 4.38, 23.16], [1.9, 1.1, 23.16], [0.0, 4.38, 23.16], [5.7, 1.09, 25.48], [3.8, 4.38, 25.5], [1.9, 1.09, 25.48], [-0.0, 4.37, 25.48], [0.0, 0.0, 26.27], [-1.89, 3.28, 26.27], [-0.0, 6.57, 26.25], [1.89, 3.28, 26.27], [3.8, 6.57, 28.6], [5.71, 3.27, 28.6], [0.0, 6.56, 28.56], [1.89, 3.27, 28.6], [1.89, 5.47, 29.37], [3.8, 2.17, 29.37], [-1.89, 5.47, 29.37], [0.0, 2.18, 29.39], [0.0, 2.17, 31.86], [1.9, 5.46, 54.69], [3.49, 4.54, 52.92], [0.3, 4.54, 52.93], [1.9, 1.08, 52.32], [5.7, 0.72, 52.93], [-0.11, 2.24, 52.1], [3.91, 2.24, 52.1], [1.89, 5.46, 51.4], [-1.9, 5.34, 52.09], [3.82, 2.19, 49.53], [-0.02, 2.19, 49.53], [-1.89, 5.44, 49.53], [1.9, 5.46, 49.14], [3.8, 6.56, 48.53], [0.0, 6.56, 48.53], [1.9, 3.27, 48.53], [5.7, 3.27, 48.53], [0.0, 6.56, 46.09], [3.8, 6.56, 46.09], [5.7, 3.27, 46.09], [1.9, 3.27, 46.09], [3.8, 4.37, 45.18], [0.0, 4.37, 45.18], [1.9, 1.08, 45.18], [5.7, 1.08, 45.18], [0.0, 4.37, 42.75], [3.8, 4.37, 42.75], [5.7, 1.08, 42.75], [1.9, 1.08, 42.75], [3.8, 2.18, 41.84], [0.0, 2.18, 41.84], [-1.89, 5.46, 41.84], [1.9, 5.46, 41.84], [0.0, 2.18, 39.4], [3.8, 2.18, 39.4], [1.9, 5.46, 39.4], [-1.89, 5.46, 39.4], [0.0, 6.56, 38.5], [3.8, 6.56, 38.5], [5.7, 3.27, 38.5], [1.9, 3.27, 38.5], [3.8, 6.55, 36.08], [0.0, 6.56, 36.05], [1.91, 3.27, 36.08], [5.69, 3.27, 36.08], [0.0, 4.35, 35.16], [3.8, 4.37, 35.18], [5.71, 1.09, 35.16], [1.89, 1.09, 35.16], [3.8, 4.37, 32.76], [0.0, 4.41, 32.73], [1.93, 1.06, 32.73], [5.66, 1.06, 32.73], [3.8, 2.2, 31.79], [1.93, 5.45, 31.79], [-1.92, 5.45, 31.79]], "largest_force_eV_per_A": 0.015}, "notes_on_the_results": {"known_limit": "Our DFT code often warns that a k-mesh, which is shifted off Γ, lacks the crystal's symmetry. For 107 bulk crystals with that warning, the HSE06 gaps were within 0.1 eV of VASP's. Its effect on the slabs is untested. ", "warnings": ["ZnS's bare levels, and so the dipole, are those of its partly filled plane, and may be far from a real surface's. So may the line-up, where the crystals hardly bond.", "Alone, the slab of GaAs has states deep in its gap, as a face that isn't fully reconstructed does. Its bare levels, the dipole and the work may therefore be far from a real surface's, and so may the line-up where the crystals hardly bond.", "Alone, the slab of ZnS has rearranged, moving an atom of S by 2.3 Å. Its bare levels are that slab's, and the work is measured against it."]}, "run_times": ["structure search with the learned potential PET-MAD and D3 (120 atoms): 480 s on 16 vCPUs (AMD EPYC).", "r²SCAN+rVV10 potentials and edges of a bulk crystal in our DFT code, 2 runs (2 to 8 atoms): 7 to 9 s each on 16 vCPUs (AMD EPYC, Intel Xeon).", "HSE06 band edges of a bulk crystal in our DFT code, 2 runs (2 to 8 atoms): 11 to 20 s each on 16 vCPUs (Intel Xeon).", "r²SCAN+rVV10 relaxation of a slab in our DFT code, 7 runs (56 to 120 atoms): 96 to 551 s each on 16 vCPUs (AMD EPYC, Intel Xeon).", "r²SCAN+rVV10 single point of a slab in our DFT code, 7 runs (56 to 120 atoms): 57 to 329 s each on 16 vCPUs (AMD EPYC, Intel Xeon)."]}